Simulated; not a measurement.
{"material": "P-3m1 Nd₂O₂Se(0001) on I4₁/amd GdVO₄(110)", "family": "junctions of semiconductors and insulators", "design": {"substrate": "GdVO4", "film": "Nd2O2Se", "fit": 1}, "method": "One abrupt interface between two stoichiometric slabs in vacuum, at 0 K, with the film strained to the substrate. Indices are on the axes of each space group's standard setting. Each crystal was relaxed beforehand in r²SCAN+rVV10 in VASP. The learned potential PET-MAD ranked its faces and endings, and with D3 chose the arrangement, and but for magnetic metals and some other magnets set the film's thinning and inner displacements and each slab's far face, which DFT holds as they are. r²SCAN+rVV10 in our DFT code (PAW, 480 eV, dipole correction) relaxed up to 6 Å on each side of the interface, and the same atoms of each slab alone, for up to three pairs of endings. The values are those of the pair with the highest work of separation less the cost of its two cuts, which is the potential's less what the bare slabs gain in DFT. Band edges are those of the unstrained bulk crystals in HSE06, plus any spin–orbit shift from r²SCAN in VASP, lined up by the atoms' potentials in each slab's middle, and followed to the interface along any field there.", "check_against_measurements": {"summary": "The valence offsets were compared with published measurements on 103 pairs, whatever face was measured, and the conduction offsets on 40, many of them derived from measured gaps. They were 0.91 and 0.93 eV off (root mean square). Half of the valence offsets were within 0.38 eV, but 19 missed by over 1 eV, and the worst by 3.9 eV. Sorted afterwards, those with a face that is said to be made neutral by a partly filled plane, or with a warning of a field, did no better than predicting no change, and those with a gap of over 6 eV were about 1.2 eV off. The work and the dipole are unchecked. About a fifth of the library was added after this comparison: most of its magnets, ordered alloys and semimetals, every crystal of over 24 atoms, and those with Pr, Nd or a noble gas.", "properties": {"valence offset": {"bar": "missed, with a mean error in a change of 0.92 eV, against a bar of 0.35 and 1.76 for predicting no change", "least_change_taken_as_resolved": "0.95 eV"}, "conduction offset": {"bar": "missed, with a mean error in a change of 0.70 eV, against a bar of 0.35 and 1.42 for predicting no change", "least_change_taken_as_resolved": "0.95 eV"}}}, "known_limit": "Where our DFT code holds a lanthanide's 4f shell in the core, it uses pslibrary's PAW files with an added f projector. That projector was set by agreement with VASP, so a repeat in VASP isn't wholly independent.", "warnings": ["The 4f electrons of Nd and Gd are held in the core, as for a trivalent atom, by pslibrary's PAW files with an added f projector that was set by agreement with VASP.", "In real Nd₂O₂Se, 4f levels can lie inside this gap, which may then be narrower, and neither code has them.", "Nothing tests how far the two crystals would react in time, or whether this interface could be grown. Other faces, endings or oxygen contents can give very different values."], "caution": "Some of these results are doubtful; see the notes after them.", "substrate": {"formula": "GdVO4", "space_group": "I4_1/amd", "lattice_lengths_A": [7.159, 7.159, 6.317], "face": "(110)", "cells_in_the_ending": 1, "outer_planes_before_relaxing": "O₂, GdV at 0.9 Å, O₂ at 1.9 Å, O₂ at 2.5 Å", "on_the_relaxed_bare_face": "each element's outermost atom lies at a depth of 0.0 Å for O, 0.9 Å for V and 1.1 Å for Gd", "hse06_gap_eV": 4.46, "r2scan_rvv10_gap_without_spin_orbit_coupling_eV": 3.31, "spin_orbit_coupling_included": true, "bare_ionisation_energy_eV": 8.73, "bare_electron_affinity_eV": 4.27}, "film": {"formula": "Nd2O2Se", "space_group": "P-3m1", "lattice_lengths_A": [3.991, 3.991, 7.023], "face": "(0001)", "cells_in_the_ending": 1, "outer_planes_before_relaxing": "O, Nd at 0.6 Å, Se at 2.6 Å", "on_the_relaxed_bare_face": "each element's outermost atom lies at a depth of 0.0 Å for O, 0.6 Å for Nd and 2.6 Å for Se", "note": "The lattice lengths are the unstrained crystal's, and the bare levels the strained film's.", "hse06_gap_eV": 2.98, "r2scan_rvv10_gap_without_spin_orbit_coupling_eV": 2.46, "spin_orbit_coupling_included": true, "bare_ionisation_energy_eV": 4.87, "bare_electron_affinity_eV": 1.89}, "fit": "7 cells of Nd₂O₂Se(0001) on 3 of GdVO₄(110), with [1-540] along [1-10], in 95.9 Å² and 249 atoms; the film is strained by +3.6% and −4.1% in the plane and +0.5% along its normal", "values": {"valence_offset_eV": 3.04, "conduction_offset_eV": 1.56, "work_of_separation_J_per_m2": 0.92, "shortest_distance_across_A": 2.13, "interface_dipole_eV": -0.82, "alignment": "staggered (type II), with the lower conduction edge in GdVO₄ and the higher valence edge in Nd₂O₂Se"}, "standard_errors": {}, "definitions": {"valence_offset_eV": "The film's valence edge less the substrate's.", "conduction_offset_eV": "The film's conduction edge less the substrate's.", "work_of_separation_J_per_m2": "The energy to part the interface into two relaxed slabs, with the film still strained.", "shortest_distance_across_A": "The shortest distance between an atom of the substrate and one of the film.", "interface_dipole_eV": "How far joining raises the film's levels against the substrate's, from where a common vacuum level puts them."}, "search": ["the learned potential PET-MAD, with D3's dispersion, relaxed 32 placings, and has a work of separation of 0.99 J/m² for this one", "GdVO₄ ends, before relaxing and in one cell of its face, in O₂, GdV at 0.9 Å, O₂ at 1.9 Å, O₂ at 2.5 Å", "Nd₂O₂Se ends, before relaxing and in one cell of its face, in O, Nd at 0.6 Å, Se at 2.6 Å", "the potential has no spin, and was given Y in place of Gd and La in place of Nd"], "other_endings": [], "bonding": "shortest distance across 2.13 Å (O–Gd, the film's atom first); contacts within 1.17 times their covalent radii and 0.7 Å of both atoms' shortest: O–Gd 4.2 per nm² at 2.13–3.03 Å, Nd–O 8.3 per nm² at 2.37–3.05 Å", "structure": {"cell_A": [[-8.589, 5.359, 0.0], [-0.721, -10.718, 0.0], [0.0, 0.0, 56.0]], "symbols": "O O Gd V O O O O Gd V O O O O Gd V O O O O Gd V O O O O Gd V O O O O Gd V O O O O Gd V O O O O Gd V O O O O Gd V O O O O Gd V O O O O Gd V O O O O Gd V O O O O Gd V O O O O Gd V O O O O Gd V O O O O Gd V O O O O Gd V O O O O Gd V O O O O Gd V O O O O Gd V O O O O Gd V O O O O Gd V O O O O Gd V O O O O Gd V O O O Nd Se Nd O O Nd Se Nd O O Nd Se Nd O O Nd Se Nd O O Nd Se Nd O O Nd Se Nd O O Nd Se Nd O O Nd Se Nd O O Nd Se Nd O O Nd Se Nd O O Nd Se Nd O O Nd Se Nd O O Nd Se Nd O O Nd Se Nd O O Nd Se Nd O O Nd Se Nd O O Nd Se Nd O O Nd Se Nd O O Nd Se Nd O O Nd Se Nd O O Nd Se Nd O", "substrate_atoms": 144, "positions_from_the_learned_potential_A": [[-7.29, 1.23, 7.55], [-4.63, -1.23, 7.54], [-0.36, -5.36, 8.64], [-4.66, -2.68, 8.41], [-8.72, 2.31, 9.36], [-3.23, -2.3, 9.37], [-1.96, -4.93, 10.11], [-1.39, -0.42, 10.11], [-1.67, -2.68, 10.97], [-3.34, -5.36, 11.02], [-3.54, -3.95, 11.94], [-8.39, 3.94, 11.94], [-2.79, -1.42, 12.57], [-0.55, -3.94, 12.57], [-4.66, -2.68, 13.5], [-0.36, -5.36, 13.5], [-4.35, -0.43, 14.43], [-7.58, 0.43, 14.43], [-0.3, -2.25, 15.1], [-3.04, -3.11, 15.1], [-3.34, -5.36, 16.03], [-1.67, -2.68, 16.03], [-1.88, -1.26, 16.96], [-1.46, -4.1, 16.96], [-7.07, 1.26, 17.63], [-4.87, -1.26, 17.63], [-8.95, 0.0, 18.56], [-4.66, -2.68, 18.56], [-8.65, 2.25, 19.49], [-3.29, -2.25, 19.49], [-1.98, -4.93, 20.16], [-1.37, -0.43, 20.16], [-1.67, -2.68, 21.09], [-3.34, -5.36, 21.09], [-3.52, -3.94, 22.05], [-8.36, 3.94, 22.03], [-2.79, -1.39, 22.65], [-0.51, -3.96, 22.68], [-4.7, -2.68, 23.55], [-8.89, -0.0, 23.6], [-4.51, -0.46, 24.35], [-7.53, 0.48, 24.56], [-0.35, -2.11, 24.97], [-3.15, -2.97, 25.23], [-3.23, -5.19, 25.99], [-1.67, -2.52, 26.0], [-1.63, -1.15, 27.02], [-1.35, -3.92, 26.85], [-2.05, -9.49, 7.55], [-7.25, 4.13, 7.54], [-2.99, 0.0, 8.64], [-7.28, 2.68, 8.41], [-3.47, -8.41, 9.36], [-5.85, 3.05, 9.37], [-4.59, 0.43, 10.11], [-4.73, -5.78, 10.11], [-5.02, -8.04, 10.97], [-5.97, 0.0, 11.02], [-6.16, 1.41, 11.94], [-3.14, -6.77, 11.94], [-6.13, -6.78, 12.57], [-3.18, 1.42, 12.57], [-7.28, 2.68, 13.5], [-2.98, 0.0, 13.5], [-7.69, -5.79, 14.43], [-1.62, 0.43, 14.43], [-3.65, -7.6, 15.1], [-5.66, 2.25, 15.1], [-5.97, 0.0, 16.03], [-5.02, -8.04, 16.03], [-5.23, -6.62, 16.96], [-4.08, 1.26, 16.96], [-1.82, -9.46, 17.63], [-7.49, 4.1, 17.63], [-2.98, 0.0, 18.56], [-7.28, 2.68, 18.56], [-3.4, -8.47, 19.49], [-5.91, 3.11, 19.49], [-4.6, 0.43, 20.16], [-4.71, -5.79, 20.16], [-4.29, 2.68, 21.09], [-5.97, 0.0, 21.09], [-6.15, 1.41, 22.05], [-3.15, -6.78, 22.03], [-6.05, -6.83, 22.76], [-3.24, 1.46, 22.67], [-7.21, 2.66, 23.6], [-3.08, 0.02, 23.54], [-7.65, -5.85, 24.52], [-1.74, 0.52, 24.5], [-3.6, -7.49, 25.45], [-5.65, 2.23, 25.59], [-5.99, -0.09, 26.09], [-4.09, 2.34, 26.33], [-4.86, -7.77, 27.93], [-3.75, 0.7, 26.57], [-4.67, -4.13, 7.55], [-2.01, -6.59, 7.54], [-6.33, -5.36, 8.64], [-2.03, -8.04, 8.41], [-6.09, -3.05, 9.36], [-0.6, -7.66, 9.37], [-7.93, -4.93, 10.11], [-7.35, -0.42, 10.11], [-7.64, -2.68, 10.97], [-0.72, -10.72, 11.02], [-0.92, -9.31, 11.94], [-5.77, -1.41, 11.94], [-8.76, -1.42, 12.57], [-6.52, -3.94, 12.57], [-2.03, -8.04, 13.5], [-6.33, -5.36, 13.5], [-1.73, -5.79, 14.43], [-4.96, -4.93, 14.43], [-6.27, -2.25, 15.1], [-9.01, -3.11, 15.1], [0.0, 0.0, 16.03], [-7.64, -2.68, 16.03], [-7.85, -1.26, 16.96], [-7.43, -4.1, 16.96], [-4.44, -4.1, 17.63], [-2.24, -6.62, 17.63], [-6.33, -5.36, 18.56], [-2.03, -8.04, 18.56], [-6.02, -3.11, 19.49], [-0.66, -7.6, 19.49], [-7.94, -4.93, 20.16], [-7.33, -0.43, 20.16], [-7.64, -2.68, 21.09], [-8.59, 5.36, 21.09], [-0.93, -9.3, 22.04], [-5.79, -1.45, 22.0], [-8.71, -1.42, 22.69], [-6.51, -3.98, 22.69], [-2.08, -8.01, 23.58], [-6.28, -5.38, 23.63], [-1.68, -5.81, 24.51], [-4.95, -4.92, 24.59], [-6.18, -2.4, 25.35], [-9.0, -3.1, 25.08], [-0.07, 0.04, 25.81], [-7.67, -2.79, 26.14], [-7.84, -1.35, 27.0], [-7.79, -4.29, 27.0], [-2.52, -7.07, 48.46], [-0.74, -5.53, 47.88], [-2.84, -4.77, 45.77], [-2.59, -7.06, 43.66], [-0.84, -5.53, 43.05], [-2.54, -7.06, 41.29], [-0.79, -5.53, 40.68], [-2.86, -4.77, 38.64], [-2.59, -7.06, 36.61], [-0.84, -5.53, 36.0], [-2.54, -7.06, 34.23], [-0.8, -5.54, 33.56], [-2.92, -4.77, 31.53], [-2.66, -7.01, 29.31], [-0.93, -5.57, 29.08], [-7.22, -0.94, 48.46], [-5.44, 0.59, 47.88], [-7.54, 1.36, 45.77], [-7.29, -0.94, 43.66], [-5.54, 0.6, 43.05], [-7.24, -0.94, 41.29], [-5.49, 0.59, 40.68], [-7.56, 1.36, 38.64], [-7.29, -0.94, 36.61], [-5.54, 0.6, 36.0], [-7.24, -0.94, 34.23], [-5.5, 0.6, 33.55], [-7.66, 1.37, 31.51], [-7.45, -0.97, 29.5], [-5.84, 0.41, 28.32], [-8.76, -4.77, 48.46], [-6.98, -3.24, 47.88], [-9.07, -2.47, 45.77], [-8.83, -4.77, 43.66], [-7.07, -3.23, 43.05], [-8.78, -4.77, 41.29], [-7.02, -3.24, 40.68], [-9.1, -2.47, 38.64], [-8.83, -4.77, 36.61], [-7.07, -3.23, 36.0], [-8.78, -4.77, 34.23], [-7.02, -3.23, 33.54], [-0.62, -7.87, 31.56], [-8.73, -4.72, 29.41], [-7.01, -3.16, 29.2], [-3.34, -0.18, 48.46], [-2.28, -9.36, 47.88], [-3.65, 2.12, 45.77], [-3.4, -0.17, 43.66], [-2.37, -9.36, 43.05], [-3.36, -0.17, 41.29], [-2.32, -9.36, 40.68], [-3.68, 2.12, 38.64], [-3.4, -0.17, 36.61], [-2.37, -9.36, 36.0], [-3.36, -0.17, 34.23], [-2.35, -9.37, 33.53], [-3.73, 2.09, 31.36], [-3.26, -0.01, 28.89], [-2.11, -9.25, 28.6], [-4.87, -4.01, 48.46], [-3.09, -2.47, 47.88], [-5.19, -1.71, 45.77], [-4.94, -4.0, 43.66], [-3.19, -2.47, 43.05], [-4.89, -4.0, 41.29], [-3.14, -2.47, 40.68], [-5.21, -1.7, 38.64], [-4.94, -4.0, 36.61], [-3.19, -2.47, 36.0], [-4.89, -4.0, 34.23], [-3.14, -2.46, 33.53], [-5.22, -1.6, 31.55], [-4.9, -3.81, 29.46], [-3.31, -2.28, 28.87], [-5.69, 2.88, 48.46], [-4.63, -6.3, 47.88], [-6.72, -5.53, 45.77], [-5.76, 2.89, 43.66], [-4.72, -6.29, 43.05], [-5.71, 2.89, 41.29], [-4.67, -6.3, 40.68], [-6.75, -5.53, 38.64], [-5.76, 2.89, 36.61], [-4.72, -6.29, 36.0], [-5.71, 2.89, 34.23], [-4.67, -6.31, 33.55], [-6.69, -5.64, 31.44], [-6.04, 2.65, 29.35], [-3.74, -5.29, 28.05], [-0.98, -3.24, 48.46], [-7.79, 3.65, 47.88], [-1.3, -0.94, 45.77], [-1.05, -3.23, 43.66], [-7.89, 3.66, 43.05], [-1.0, -3.24, 41.29], [-7.84, 3.65, 40.68], [-1.33, -0.94, 38.64], [-1.05, -3.23, 36.61], [-7.89, 3.66, 36.0], [-1.0, -3.24, 34.23], [-7.86, 3.66, 33.54], [-1.36, -0.9, 31.42], [-1.22, -3.25, 29.26], [-7.9, 3.63, 28.72]], "relaxed_positions_A": [[-7.29, 1.23, 7.55], [-4.63, -1.23, 7.54], [-0.36, -5.36, 8.64], [-4.66, -2.68, 8.41], [-8.72, 2.31, 9.36], [-3.23, -2.3, 9.37], [-1.96, -4.93, 10.11], [-1.39, -0.42, 10.11], [-1.67, -2.68, 10.97], [-3.34, -5.36, 11.02], [-3.54, -3.95, 11.94], [-8.39, 3.94, 11.94], [-2.79, -1.42, 12.57], [-0.55, -3.94, 12.57], [-4.66, -2.68, 13.5], [-0.36, -5.36, 13.5], [-4.35, -0.43, 14.43], [-7.58, 0.43, 14.43], [-0.3, -2.25, 15.1], [-3.04, -3.11, 15.1], [-3.34, -5.36, 16.03], [-1.67, -2.68, 16.03], [-1.88, -1.26, 16.96], [-1.46, -4.1, 16.96], [-7.07, 1.26, 17.63], [-4.87, -1.26, 17.63], [-8.95, 0.0, 18.56], [-4.66, -2.68, 18.56], [-8.65, 2.25, 19.49], [-3.29, -2.25, 19.49], [-1.98, -4.93, 20.16], [-1.37, -0.43, 20.16], [-1.67, -2.68, 21.09], [-3.34, -5.36, 21.09], [-3.54, -3.95, 22.03], [-8.35, 3.94, 22.01], [-2.77, -1.39, 22.66], [-0.53, -3.95, 22.69], [-4.7, -2.68, 23.58], [-8.89, 0.0, 23.62], [-4.49, -0.44, 24.36], [-7.55, 0.48, 24.59], [-0.37, -2.08, 25.05], [-3.16, -3.0, 25.22], [-3.26, -5.21, 26.06], [-1.71, -2.53, 26.02], [-1.79, -1.21, 27.07], [-1.37, -3.94, 26.87], [-2.05, -9.49, 7.55], [-7.25, 4.13, 7.54], [-2.99, 0.0, 8.64], [-7.28, 2.68, 8.41], [-3.47, -8.41, 9.36], [-5.85, 3.05, 9.37], [-4.59, 0.43, 10.11], [-4.73, -5.78, 10.11], [-5.02, -8.04, 10.97], [-5.97, 0.0, 11.02], [-6.16, 1.41, 11.94], [-3.14, -6.77, 11.94], [-6.13, -6.78, 12.57], [-3.18, 1.42, 12.57], [-7.28, 2.68, 13.5], [-2.98, 0.0, 13.5], [-7.69, -5.79, 14.43], [-1.62, 0.43, 14.43], [-3.65, -7.6, 15.1], [-5.66, 2.25, 15.1], [-5.97, 0.0, 16.03], [-5.02, -8.04, 16.03], [-5.23, -6.62, 16.96], [-4.08, 1.26, 16.96], [-1.82, -9.46, 17.63], [-7.49, 4.1, 17.63], [-2.98, 0.0, 18.56], [-7.28, 2.68, 18.56], [-3.4, -8.47, 19.49], [-5.91, 3.11, 19.49], [-4.6, 0.43, 20.16], [-4.71, -5.79, 20.16], [-4.29, 2.68, 21.09], [-5.97, 0.0, 21.09], [-6.17, 1.4, 22.03], [-3.13, -6.77, 22.02], [-6.09, -6.82, 22.77], [-3.21, 1.45, 22.68], [-7.22, 2.68, 23.69], [-3.05, 0.01, 23.57], [-7.7, -5.79, 24.57], [-1.71, 0.48, 24.54], [-3.57, -7.52, 25.46], [-5.63, 2.23, 25.59], [-5.97, -0.09, 26.15], [-4.07, 2.32, 26.35], [-4.86, -7.75, 27.92], [-3.74, 0.69, 26.61], [-4.67, -4.13, 7.55], [-2.01, -6.59, 7.54], [-6.33, -5.36, 8.64], [-2.03, -8.04, 8.41], [-6.09, -3.05, 9.36], [-0.6, -7.66, 9.37], [-7.93, -4.93, 10.11], [-7.35, -0.42, 10.11], [-7.64, -2.68, 10.97], [-0.72, -10.72, 11.02], [-0.92, -9.31, 11.94], [-5.77, -1.41, 11.94], [-8.76, -1.42, 12.57], [-6.52, -3.94, 12.57], [-2.03, -8.04, 13.5], [-6.33, -5.36, 13.5], [-1.73, -5.79, 14.43], [-4.96, -4.93, 14.43], [-6.27, -2.25, 15.1], [-9.01, -3.11, 15.1], [0.0, 0.0, 16.03], [-7.64, -2.68, 16.03], [-7.85, -1.26, 16.96], [-7.43, -4.1, 16.96], [-4.44, -4.1, 17.63], [-2.24, -6.62, 17.63], [-6.33, -5.36, 18.56], [-2.03, -8.04, 18.56], [-6.02, -3.11, 19.49], [-0.66, -7.6, 19.49], [-7.94, -4.93, 20.16], [-7.33, -0.43, 20.16], [-7.64, -2.68, 21.09], [-8.59, 5.36, 21.09], [-0.94, -9.3, 22.03], [-5.77, -1.44, 21.98], [-8.69, -1.42, 22.71], [-6.54, -3.98, 22.69], [-2.06, -8.02, 23.66], [-6.34, -5.37, 23.66], [-1.68, -5.79, 24.52], [-4.99, -4.93, 24.6], [-6.2, -2.38, 25.31], [-9.03, -3.1, 25.22], [-0.13, 0.05, 26.13], [-7.63, -2.8, 26.18], [-7.76, -1.37, 27.07], [-7.65, -4.29, 27.03], [-2.5, -7.07, 48.23], [-0.72, -5.53, 47.65], [-2.82, -4.77, 45.54], [-2.57, -7.06, 43.43], [-0.82, -5.53, 42.82], [-2.52, -7.07, 41.06], [-0.77, -5.53, 40.45], [-2.84, -4.77, 38.41], [-2.57, -7.06, 36.38], [-0.82, -5.53, 35.77], [-2.52, -7.07, 34.0], [-0.78, -5.54, 33.42], [-2.86, -4.79, 31.43], [-2.6, -7.05, 29.26], [-0.9, -5.59, 29.0], [-7.21, -0.94, 48.23], [-5.43, 0.59, 47.65], [-7.52, 1.35, 45.54], [-7.27, -0.94, 43.43], [-5.52, 0.6, 42.82], [-7.23, -0.94, 41.06], [-5.47, 0.59, 40.45], [-7.55, 1.36, 38.41], [-7.27, -0.94, 36.38], [-5.52, 0.6, 35.77], [-7.23, -0.94, 34.0], [-5.47, 0.6, 33.4], [-7.64, 1.38, 31.37], [-7.41, -0.98, 29.49], [-5.83, 0.45, 28.36], [-8.74, -4.77, 48.23], [-6.96, -3.24, 47.65], [-9.06, -2.47, 45.54], [-8.81, -4.77, 43.43], [-7.06, -3.23, 42.82], [-8.76, -4.77, 41.06], [-7.01, -3.24, 40.45], [-9.08, -2.47, 38.41], [-8.81, -4.77, 36.38], [-7.06, -3.23, 35.77], [-8.76, -4.77, 34.0], [-7.0, -3.22, 33.39], [-0.59, -7.86, 31.44], [-8.65, -4.7, 29.42], [-6.94, -3.15, 29.15], [-3.32, -0.18, 48.23], [-2.26, -9.36, 47.65], [-3.63, 2.12, 45.54], [-3.39, -0.17, 43.43], [-2.36, -9.36, 42.82], [-3.34, -0.18, 41.06], [-2.31, -9.36, 40.45], [-3.66, 2.12, 38.41], [-3.39, -0.17, 36.38], [-2.36, -9.36, 35.77], [-3.34, -0.18, 34.0], [-2.32, -9.37, 33.38], [-3.68, 2.09, 31.2], [-3.22, -0.06, 28.92], [-2.0, -9.34, 28.37], [-4.86, -4.01, 48.23], [-3.08, -2.47, 47.65], [-5.17, -1.71, 45.54], [-4.92, -4.0, 43.43], [-3.17, -2.47, 42.82], [-4.88, -4.0, 41.06], [-3.12, -2.47, 40.45], [-5.2, -1.7, 38.41], [-4.92, -4.0, 36.38], [-3.17, -2.47, 35.77], [-4.88, -4.0, 34.0], [-3.12, -2.46, 33.39], [-5.18, -1.59, 31.45], [-4.86, -3.82, 29.52], [-3.3, -2.33, 28.86], [-5.67, 2.88, 48.23], [-4.61, -6.3, 47.65], [-6.71, -5.54, 45.54], [-5.74, 2.89, 43.43], [-4.71, -6.3, 42.82], [-5.69, 2.89, 41.06], [-4.66, -6.3, 40.45], [-6.73, -5.53, 38.41], [-5.74, 2.89, 36.38], [-4.71, -6.3, 35.77], [-5.69, 2.89, 34.0], [-4.64, -6.3, 33.41], [-6.65, -5.67, 31.32], [-6.04, 2.67, 29.3], [-3.75, -5.33, 28.13], [-0.97, -3.24, 48.23], [-7.78, 3.65, 47.65], [-1.28, -0.94, 45.54], [-1.04, -3.23, 43.43], [-7.87, 3.66, 42.82], [-0.99, -3.24, 41.06], [-7.82, 3.65, 40.45], [-1.31, -0.94, 38.41], [-1.04, -3.23, 36.38], [-7.87, 3.66, 35.77], [-0.99, -3.24, 34.0], [-7.83, 3.66, 33.39], [-1.32, -0.9, 31.27], [-1.22, -3.28, 29.23], [-7.86, 3.76, 28.51]], "largest_force_eV_per_A": 0.076}, "notes_on_the_results": {"warnings": ["The joined cell has rearranged, moving an atom of O in GdVO₄ by 1.5 Å and an atom of O in Nd₂O₂Se by 1.5 Å, and another search could end elsewhere."]}, "run_times": ["structure search with the learned potential PET-MAD and D3 (249 atoms): 539 s on 16 vCPUs (AMD EPYC).", "r²SCAN+rVV10 potentials and edges of a bulk crystal in our DFT code (12 atoms): 6 s on 16 vCPUs (AMD EPYC).", "HSE06 band edges of a bulk crystal in our DFT code, 2 runs (5 to 12 atoms): 28 to 31 s each on 16 vCPUs (AMD EPYC).", "r²SCAN+rVV10 potentials and edges of a bulk crystal in our DFT code (5 atoms): 5 s on 16 vCPUs (AMD EPYC).", "r²SCAN+rVV10 relaxation of a slab in our DFT code, 4 runs (144 to 249 atoms): 1,302 to 15,713 s each on 16 vCPUs (Intel Xeon).", "r²SCAN+rVV10 single point of a slab in our DFT code (249 atoms): 3,604 s on 60 vCPUs (Intel Xeon).", "r²SCAN+rVV10 single point of a slab in our DFT code (144 atoms): 916 s on 16 vCPUs (Intel Xeon).", "r²SCAN+rVV10 relaxation of a slab in our DFT code (105 atoms): 146 s on 16 vCPUs (Intel Xeon).", "r²SCAN+rVV10 single point of a slab in our DFT code (105 atoms): 164 s on 16 vCPUs (Intel Xeon)."]}